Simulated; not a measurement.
{"series": "Local modes of N_O–Sc_Hf(+3) across hosts", "what_changes": "the host", "about": "These values are gathered from the members' own records, and the series may have further members that aren't given here. A pair of members is compared in the methods that have both. The methods disagree on it if two put it in opposite orders, each by more than any stated margin, and it's otherwise too close to tell if one is within that margin. Signs are counted likewise. A percentage is null where the mean size is within the margin. Agreement between methods doesn't show that they're right.", "quantities": [{"quantity": "the harmonic wavenumber of the highest local vibrational mode of the defect's light atoms and their neighbours, in cm⁻¹", "methods_and_checks": ["Plane-wave PAW DFT in VASP, by finite displacements, in cells of 64 to 224 sites. Each method relaxes the defect itself, on one fixed lattice. A mode counts as local only outside the host's phonon bands, so a defect with none may still vibrate faster than one whose mode lies in a gap between them. Another method's value is for the mode that is highest in r²SCAN, though it may not be that method's own highest. It's r²SCAN's value times their ratio, which may be from a smaller cell or fewer k-points. A small v is a vacancy. For modes of heavier atoms, r²SCAN passed a check against 45 measured lines in semiconductors, with none in an oxide. It found no mode for one. Its harmonic values of the rest were 2.0% off on average and 9% at worst, and its changes between defects in one host were 8% off, with the right sign in 269 of the 270 that were over 3%. HSE06 was about 2% off, and PBEsol and RPBE 3 to 4% too low."], "members": [{"member": "Hf₀.₅Zr₀.₅O₂ in hafnia's polar orthorhombic form, with Hf and Zr in alternate (001) planes", "note": "In r²SCAN it lies 43% above the host's phonon bands. The light atom with the largest share is N (61%), which is nearest to O at 1.35 Å and O at 1.37 Å.", "r²SCAN": 1121.0, "HSE06": 1203.0, "PBEsol": 1105.0, "RPBE": 1080.0}, {"member": "polar orthorhombic HfO₂", "note": "In r²SCAN it lies 42% above the host's phonon bands. The light atom with the largest share is N (61%), which is nearest to O at 1.36 Å and O at 1.37 Å.", "r²SCAN": 1117.0, "HSE06": 1198.0, "PBEsol": 1098.0, "RPBE": 1076.0}], "agreement": {"margin": 10.0, "all methods": {"on_each_member's_sign": {"agree": 2, "disagree": 0}, "on_each_pair's_order": {"agree": 0, "disagree": 0, "too_close_to_tell": 1}}, "HSE06 against r²SCAN": {"on_each_member's_sign": {"agree": 2, "disagree": 0}, "on_each_pair's_order": {"agree": 0, "disagree": 0, "too_close_to_tell": 1}, "mean_difference": 81.5, "mean_absolute_difference_as_percent_of_the_mean_size": 7.3, "mean_absolute_difference_in_changes_between_members_as_percent_of_their_mean_size": null}, "PBEsol against r²SCAN": {"on_each_member's_sign": {"agree": 2, "disagree": 0}, "on_each_pair's_order": {"agree": 0, "disagree": 0, "too_close_to_tell": 1}, "mean_difference": -17.5, "mean_absolute_difference_as_percent_of_the_mean_size": 1.6, "mean_absolute_difference_in_changes_between_members_as_percent_of_their_mean_size": null}, "RPBE against r²SCAN": {"on_each_member's_sign": {"agree": 2, "disagree": 0}, "on_each_pair's_order": {"agree": 0, "disagree": 0, "too_close_to_tell": 1}, "mean_difference": -41.0, "mean_absolute_difference_as_percent_of_the_mean_size": 3.7, "mean_absolute_difference_in_changes_between_members_as_percent_of_their_mean_size": null}}}]}